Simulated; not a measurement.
{"material": "Fd-3m Bi₂Sn₂O₇(110) on R-3c LaAlO₃(11-20)", "family": "junctions of semiconductors and insulators", "design": {"substrate": "LaAlO3", "film": "Bi2Sn2O7", "fit": 1}, "method": "One abrupt interface between two stoichiometric slabs in vacuum, at 0 K, with the film strained to the substrate. Indices are on the axes of each space group's standard setting. Each crystal was relaxed beforehand in r²SCAN+rVV10 in VASP. The learned potential PET-MAD ranked its faces and endings, and with D3 chose the arrangement, and but for magnetic metals and some other magnets set the film's thinning and inner displacements and each slab's far face, which DFT holds as they are. r²SCAN+rVV10 in our DFT code (PAW, 480 eV, dipole correction) relaxed up to 6 Å on each side of the interface, and the same atoms of each slab alone, for up to three pairs of endings. The values are those of the pair with the highest work of separation less the cost of its two cuts, which is the potential's less what the bare slabs gain in DFT. Band edges are those of the unstrained bulk crystals in HSE06, plus any spin–orbit shift, lined up by the atoms' potentials in each slab's middle, and followed to the interface along any field there. The spin–orbit shifts of Bi₂Sn₂O₇ are HSE06's own, on that build. They're how far the whole zone's edges move, against the mean potential, when the coupling is turned on. The spin–orbit shifts of LaAlO₃ are from r²SCAN in VASP. For LaAlO₃, VASP's first run ended with a residual of over 0.02 in its density, so the shifts are a second's, which left the kinetic energy's density unmixed.", "check_against_measurements": {"summary": "The valence offsets were compared with published measurements on 103 pairs, whatever face was measured, and the conduction offsets on 40, many of them derived from measured gaps. They were 0.91 and 0.93 eV off (root mean square). Half of the valence offsets were within 0.38 eV, but 19 missed by over 1 eV, and the worst by 3.9 eV. Sorted afterwards, those with a face that is said to be made neutral by a partly filled plane, or with a warning of a field, did no better than predicting no change, and those with a gap of over 6 eV were about 1.2 eV off. The work and the dipole are unchecked. About a fifth of the library was added after this comparison: most of its magnets, ordered alloys and semimetals, every crystal of over 24 atoms, and those with Pr, Nd or a noble gas.", "properties": {"valence offset": {"bar": "missed, with a mean error in a change of 0.92 eV, against a bar of 0.35 and 1.76 for predicting no change", "least_change_taken_as_resolved": "0.95 eV"}, "conduction offset": {"bar": "missed, with a mean error in a change of 0.70 eV, against a bar of 0.35 and 1.42 for predicting no change", "least_change_taken_as_resolved": "0.95 eV"}}}, "known_limit": "Our DFT code often warns that a k-mesh, which is shifted off Γ, lacks the crystal's symmetry. For 107 bulk crystals with that warning, the HSE06 gaps were within 0.1 eV of VASP's. Its effect on the slabs is untested.", "warnings": ["Nothing tests how far the two crystals would react in time, or whether this interface could be grown. Other faces, endings or oxygen contents can give very different values."], "caution": "Some of these results are doubtful; see the notes after them.", "substrate": {"formula": "LaAlO3", "space_group": "R-3c", "lattice_lengths_A": [5.35, 5.35, 13.066], "face": "(11-20)", "cells_in_the_ending": 1, "outer_planes_before_relaxing": "O₂, La₂Al₂O at 1.4 Å, O at 1.6 Å, O₄ at 2.8 Å (the cut goes through a plane of O₄, and leaves it partly filled, with O₂)", "on_the_relaxed_bare_face": "each element's outermost atom lies at a depth of 0.0 Å for O, 0.9 Å for La and 1.1 Å for Al", "hse06_gap_eV": 5.29, "r2scan_rvv10_gap_without_spin_orbit_coupling_eV": 4.34, "spin_orbit_coupling_included": true, "bare_ionisation_energy_eV": 7.49, "bare_electron_affinity_eV": 2.2}, "film": {"formula": "Bi2Sn2O7", "space_group": "Fd-3m", "lattice_lengths_A": [10.61, 10.61, 10.61], "face": "(110)", "cells_in_the_ending": 1, "outer_planes_before_relaxing": "O₂, BiSn at 0.3 Å, O₂ at 0.7 Å, Bi₂Sn₂O₆ at 2.2 Å (the cut goes through a plane of O₄, and leaves it partly filled, with O₂)", "on_the_relaxed_bare_face": "each element's outermost atom lies at a depth of 0.0 Å for O, 0.5 Å for Bi and 0.7 Å for Sn", "note": "The lattice lengths are the unstrained crystal's, and the bare levels the strained film's.", "hse06_gap_eV": 3.37, "r2scan_rvv10_gap_without_spin_orbit_coupling_eV": 3.09, "spin_orbit_coupling_included": true, "bare_ionisation_energy_eV": 7.51, "bare_electron_affinity_eV": 4.14}, "fit": "1 cell of Bi₂Sn₂O₇(110) on 2 of LaAlO₃(11-20), with [1-10] along [2-201], in 80.7 Å² and 250 atoms; the film is strained by +0.8% and +0.5% in the plane and +0.4% along its normal", "values": {"valence_offset_eV": -0.5, "conduction_offset_eV": -2.42, "work_of_separation_J_per_m2": 1.26, "shortest_distance_across_A": 1.86, "interface_dipole_eV": -0.48, "alignment": "staggered (type II), with the lower conduction edge in Bi₂Sn₂O₇ and the higher valence edge in LaAlO₃"}, "standard_errors": {"valence_offset_eV": 0.05, "conduction_offset_eV": 0.05, "interface_dipole_eV": 0.05}, "definitions": {"valence_offset_eV": "The film's valence edge less the substrate's.", "conduction_offset_eV": "The film's conduction edge less the substrate's.", "work_of_separation_J_per_m2": "The energy to part the interface into two relaxed slabs, with the film still strained.", "shortest_distance_across_A": "The shortest distance between an atom of the substrate and one of the film.", "interface_dipole_eV": "How far joining raises the film's levels against the substrate's, from where a common vacuum level puts them.", "standard_errors": "Rough allowances for tied endings, a field in a slab, charge in r²SCAN's bands or a semimetal's gap on the k-mesh. They aren't statistical, and leave out the method's own error."}, "search": ["the learned potential PET-MAD, with D3's dispersion, relaxed 32 placings of 3 pairs of endings, and has a work of separation of 1.33 J/m² for this one", "LaAlO₃ ends, before relaxing and in one cell of its face, in O₂, La₂Al₂O at 1.4 Å, O at 1.6 Å, O₄ at 2.8 Å (the cut goes through a plane of O₄, and leaves it partly filled, with O₂)", "Bi₂Sn₂O₇ ends, before relaxing and in one cell of its face, in O₂, BiSn at 0.3 Å, O₂ at 0.7 Å, Bi₂Sn₂O₆ at 2.2 Å (the cut goes through a plane of O₄, and leaves it partly filled, with O₂)"], "other_endings": ["in the same DFT with LaAlO₃ ending in O₂, La₂Al₂O at 1.2 Å, O at 1.4 Å, O₄ at 2.6 Å (the cut goes through a plane of O₄, and leaves it partly filled, with O₂), which ranks 0.24 J/m² behind: valence offset −0.39 eV, conduction offset −2.30 eV, dipole −0.46 eV and work of separation 0.86 J/m², with a bare ionisation energy of 7.59 eV for LaAlO₃ and O–Al nearest across (its joined cell's furthest atom, of O, moved 1.59 Å; less sure, for a field in a slab, a rearranged joined cell, the start of a reaction or of mixing and a slab that may have changed form)", "in the same DFT with LaAlO₃ ending in another arrangement of the same planes, which ranks 0.39 J/m² behind: valence offset +0.13 eV, conduction offset −1.78 eV, dipole −0.04 eV and work of separation 0.82 J/m², with a bare ionisation energy of 7.69 eV for LaAlO₃ and Sn–O nearest across (its joined cell's furthest atom, of O, moved 0.69 Å; less sure, for a field in a slab and a slab that may have changed form)"], "bonding": "shortest distance across 1.86 Å (O–Al, the film's atom first); contacts within 1.17 times their covalent radii and 0.7 Å of both atoms' shortest: O–Al 2.5 per nm² at 1.86–1.91 Å, Sn–O 1.2 per nm² at 2.06 Å, Bi–O 2.5 per nm² at 2.10–2.26 Å", "structure": {"cell_A": [[-0.02, 7.558, 0.0], [-10.679, 0.0, 0.0], [0.0, 0.0, 53.76]], "symbols": "O O O La La Al Al O O O O O O La La Al Al O O O O O O La La Al Al O O O O O O La La Al Al O O O O O O La La Al Al O O O O O O La La Al Al O O O O O O La La Al Al O O O O O O La La Al Al O O O O O O La La Al Al O O O O O O La La Al Al O O O O O O La La Al Al O O O O O O La La Al Al O O O O O O La La Al Al O O O O O O La La Al Al O O O O O Bi Sn O O Bi Bi Sn Sn O O O O O O O O O O Bi Bi Sn Sn O O O O Bi Bi Sn Sn O O O O O O O O O O Bi Bi Sn Sn O O O O Bi Bi Sn Sn O O O O O O O O O O Bi Bi Sn Sn O O O O Bi Bi Sn Sn O O O O O O O O O O Bi Bi Sn Sn O O O O Bi Bi Sn Sn O O O O O O O O Bi Sn O O", "substrate_atoms": 140, "positions_from_the_learned_potential_A": [[-3.68, 0.02, 7.37], [-3.71, 3.77, 7.41], [-0.18, 5.68, 8.21], [-2.74, 5.68, 8.33], [-2.74, 1.9, 8.35], [-10.53, 7.53, 8.46], [-10.54, 3.81, 8.48], [-0.11, 1.88, 8.38], [-1.43, 3.82, 9.56], [-4.1, 7.45, 9.88], [-1.38, 7.52, 9.64], [-4.15, 3.87, 9.95], [-2.69, 1.89, 10.95], [-0.02, 1.88, 11.08], [-0.06, 5.69, 11.1], [-2.67, 3.77, 11.08], [-2.67, 0.01, 11.08], [-2.63, 5.67, 11.2], [-4.01, 0.09, 12.43], [-1.25, 3.67, 12.32], [-3.9, 3.69, 12.54], [-1.34, 0.1, 12.42], [-0.02, 5.67, 13.6], [-2.68, 5.67, 13.75], [-2.67, 1.89, 13.75], [-0.02, 7.56, 13.75], [-0.01, 3.78, 13.75], [-0.01, 1.89, 13.91], [-1.42, 3.89, 15.02], [-3.95, 7.45, 15.02], [-1.28, 7.45, 15.17], [-4.09, 3.89, 15.17], [-2.67, 1.89, 16.28], [-0.01, 1.89, 16.43], [-0.02, 5.67, 16.43], [-2.68, 3.78, 16.43], [-2.69, 7.56, 16.43], [-2.68, 5.67, 16.58], [-4.08, 0.11, 17.69], [-1.27, 3.67, 17.69], [-3.94, 3.67, 17.84], [-1.41, 0.11, 17.84], [-0.02, 5.67, 18.95], [-2.68, 5.67, 19.1], [-2.67, 1.89, 19.1], [-0.02, 7.56, 19.1], [-0.01, 3.78, 19.1], [-0.01, 1.89, 19.25], [-1.38, 3.87, 20.41], [-3.89, 7.48, 20.29], [-1.25, 7.46, 20.54], [-4.03, 3.86, 20.44], [-2.61, 1.89, 21.68], [-10.68, 1.92, 21.77], [-10.66, 5.66, 21.81], [-2.69, 3.79, 21.75], [-2.69, 7.55, 21.74], [-2.68, 5.67, 21.85], [-4.11, 0.07, 22.9], [-1.37, 3.76, 23.23], [-4.01, 3.72, 23.04], [-1.46, 0.03, 23.33], [-0.13, 5.66, 24.47], [-2.75, 5.68, 24.34], [-2.76, 1.9, 24.35], [-5.33, 0.01, 24.32], [-10.53, 3.74, 24.44], [-5.33, 1.89, 24.35], [-3.76, 0.01, 25.47], [-3.75, 3.83, 25.6], [-9.02, 0.02, 7.37], [-9.05, 3.77, 7.41], [-5.52, 5.68, 8.21], [-8.08, 5.68, 8.33], [-8.08, 1.9, 8.35], [-5.19, 7.53, 8.46], [-5.2, 3.81, 8.48], [-5.45, 1.88, 8.38], [-6.77, 3.82, 9.56], [-9.44, 7.45, 9.88], [-6.72, 7.52, 9.64], [-9.49, 3.87, 9.95], [-8.03, 1.89, 10.95], [-5.36, 1.88, 11.08], [-5.4, 5.69, 11.1], [-8.01, 3.77, 11.08], [-8.01, 0.01, 11.08], [-7.97, 5.67, 11.2], [-9.35, 0.09, 12.43], [-6.59, 3.67, 12.32], [-9.24, 3.69, 12.54], [-6.68, 0.1, 12.42], [-5.35, 5.67, 13.6], [-8.02, 5.67, 13.75], [-8.01, 1.89, 13.75], [-5.36, 7.56, 13.75], [-5.35, 3.78, 13.75], [-5.34, 1.89, 13.91], [-6.76, 3.89, 15.02], [-9.29, 7.45, 15.02], [-6.62, 7.45, 15.17], [-9.43, 3.89, 15.17], [-8.01, 1.89, 16.28], [-5.34, 1.89, 16.43], [-5.35, 5.67, 16.43], [-8.02, 3.78, 16.43], [-8.03, 7.56, 16.43], [-8.02, 5.67, 16.58], [-9.42, 0.11, 17.69], [-6.61, 3.67, 17.69], [-9.28, 3.67, 17.84], [-6.75, 0.11, 17.84], [-5.35, 5.67, 18.95], [-8.02, 5.67, 19.1], [-8.01, 1.89, 19.1], [-5.36, 7.56, 19.1], [-5.35, 3.78, 19.1], [-5.34, 1.89, 19.25], [-6.73, 3.88, 20.38], [-9.26, 7.46, 20.3], [-6.6, 7.45, 20.51], [-9.4, 3.87, 20.45], [-8.0, 1.89, 21.59], [-5.42, 1.91, 21.78], [-5.42, 5.65, 21.77], [-8.04, 3.79, 21.8], [-8.04, 7.55, 21.79], [-8.07, 5.67, 21.87], [-9.54, 0.11, 22.89], [-6.69, 3.73, 23.07], [-9.4, 3.65, 23.05], [-6.81, 0.06, 23.21], [-5.3, 5.68, 24.22], [-7.97, 5.65, 24.82], [-7.91, 1.9, 24.73], [-10.53, 0.03, 24.39], [-5.33, 3.78, 24.36], [-0.26, 1.89, 24.61], [-9.11, 0.01, 25.5], [-9.21, 3.76, 25.7], [-6.8, 6.43, 46.32], [-6.32, 1.9, 46.39], [-5.06, 3.62, 46.0], [-5.36, 0.24, 45.86], [-3.9, 1.73, 45.59], [-3.98, 6.35, 45.66], [-8.39, 2.22, 43.95], [-7.7, 6.03, 44.46], [-2.73, 2.0, 43.97], [-2.8, 5.96, 44.08], [-6.25, 4.09, 44.3], [-9.15, 0.21, 43.95], [-1.82, 0.2, 44.05], [-3.16, 3.96, 44.46], [-6.2, 0.03, 44.02], [-10.0, 3.58, 44.18], [-4.12, 1.73, 42.54], [-1.48, 2.48, 42.47], [-1.28, 5.51, 42.78], [-4.01, 6.2, 42.48], [-10.6, 7.4, 42.27], [-5.61, 3.85, 42.05], [-5.42, 0.16, 42.16], [-0.04, 3.93, 42.31], [-6.7, 6.12, 41.82], [-9.49, 5.48, 41.8], [-9.31, 2.45, 41.9], [-6.68, 1.75, 41.82], [-2.99, 5.97, 40.36], [-2.49, 2.19, 40.45], [-8.06, 5.82, 40.31], [-8.07, 2.04, 40.31], [-1.42, 0.09, 40.28], [-4.06, 3.86, 40.29], [-7.22, 3.94, 40.41], [-8.89, 0.15, 40.42], [-0.89, 3.84, 40.34], [-4.56, 0.05, 40.32], [-9.44, 5.49, 38.8], [-6.8, 6.24, 38.75], [-6.67, 1.72, 38.82], [-9.33, 2.45, 38.74], [-5.26, 3.69, 38.31], [-0.26, 7.54, 38.31], [-0.06, 3.93, 38.46], [-5.38, 0.16, 38.44], [-1.4, 2.4, 38.09], [-4.12, 1.74, 38.03], [-4.03, 6.21, 38.12], [-1.32, 5.52, 38.04], [-8.32, 2.19, 36.6], [-7.84, 5.97, 36.68], [-2.71, 2.04, 36.54], [-2.74, 5.82, 36.55], [-6.77, 3.87, 36.52], [-9.39, 0.08, 36.52], [-1.87, 0.16, 36.64], [-3.56, 3.93, 36.66], [-6.22, 0.06, 36.57], [-9.91, 3.83, 36.56], [-4.09, 1.71, 35.04], [-1.45, 2.46, 34.98], [-1.34, 5.5, 35.05], [-4.0, 6.23, 34.98], [-10.61, 7.47, 34.55], [-5.59, 3.76, 34.54], [-5.39, 0.15, 34.69], [-0.05, 3.94, 34.67], [-6.75, 6.18, 34.32], [-9.47, 5.52, 34.26], [-9.36, 2.43, 34.35], [-6.65, 1.74, 34.27], [-2.97, 5.98, 32.86], [-2.5, 2.23, 32.96], [-8.06, 5.83, 32.78], [-8.09, 2.0, 32.81], [-1.48, 0.21, 32.83], [-4.27, 3.92, 32.68], [-7.24, 3.93, 32.73], [-8.92, 0.12, 32.76], [-0.83, 3.86, 32.78], [-4.58, 0.01, 32.77], [-9.26, 5.42, 31.15], [-6.83, 6.29, 31.14], [-6.62, 1.66, 31.41], [-9.5, 2.35, 31.43], [-5.69, 3.56, 30.93], [-10.62, 0.39, 30.81], [-10.67, 3.93, 30.87], [-5.33, 0.14, 30.87], [-1.34, 2.27, 30.67], [-4.17, 1.78, 30.47], [-3.94, 6.24, 30.62], [-1.19, 5.52, 30.52], [-8.7, 2.53, 28.17], [-7.98, 6.16, 29.25], [-2.64, 1.96, 29.19], [-2.59, 5.85, 29.21], [-7.27, 3.74, 29.18], [-9.02, 0.52, 29.28], [-1.77, 0.16, 28.94], [-2.79, 3.88, 28.7], [-6.01, 7.47, 28.9], [-10.27, 3.6, 28.95], [-3.94, 1.76, 27.61], [-3.83, 5.98, 27.62], [-4.85, 3.87, 27.36], [-4.87, 0.06, 27.18], [-6.47, 3.81, 25.82], [-6.4, 7.5, 25.92]], "relaxed_positions_A": [[-3.68, 0.02, 7.37], [-3.71, 3.77, 7.41], [-0.18, 5.68, 8.21], [-2.74, 5.68, 8.33], [-2.74, 1.9, 8.35], [-10.53, 7.53, 8.46], [-10.54, 3.81, 8.48], [-0.11, 1.88, 8.38], [-1.43, 3.82, 9.56], [-4.1, 7.45, 9.88], [-1.38, 7.52, 9.64], [-4.15, 3.87, 9.95], [-2.69, 1.89, 10.95], [-0.02, 1.88, 11.08], [-0.06, 5.69, 11.1], [-2.67, 3.77, 11.08], [-2.67, 0.01, 11.08], [-2.63, 5.67, 11.2], [-4.01, 0.09, 12.43], [-1.25, 3.67, 12.32], [-3.9, 3.69, 12.54], [-1.34, 0.1, 12.42], [-0.02, 5.67, 13.6], [-2.68, 5.67, 13.75], [-2.67, 1.89, 13.75], [-0.02, 7.56, 13.75], [-0.01, 3.78, 13.75], [-0.01, 1.89, 13.91], [-1.42, 3.89, 15.02], [-3.95, 7.45, 15.02], [-1.28, 7.45, 15.17], [-4.09, 3.89, 15.17], [-2.67, 1.89, 16.28], [-0.01, 1.89, 16.43], [-0.02, 5.67, 16.43], [-2.68, 3.78, 16.43], [-2.69, 7.56, 16.43], [-2.68, 5.67, 16.58], [-4.08, 0.11, 17.69], [-1.27, 3.67, 17.69], [-3.94, 3.67, 17.84], [-1.41, 0.11, 17.84], [-0.02, 5.67, 18.95], [-2.68, 5.67, 19.1], [-2.67, 1.89, 19.1], [-0.02, 7.56, 19.1], [-0.01, 3.78, 19.1], [-0.01, 1.89, 19.25], [-1.38, 3.87, 20.42], [-3.9, 7.48, 20.31], [-1.23, 7.46, 20.57], [-4.05, 3.86, 20.47], [-2.6, 1.89, 21.71], [-10.68, 1.93, 21.77], [-10.67, 5.67, 21.82], [-2.68, 3.79, 21.77], [-2.68, 7.55, 21.76], [-2.67, 5.67, 21.89], [-4.11, 0.07, 22.92], [-1.32, 3.76, 23.23], [-3.97, 3.71, 23.08], [-1.46, 0.03, 23.36], [-0.11, 5.66, 24.49], [-2.74, 5.67, 24.37], [-2.75, 1.9, 24.39], [-5.31, -0.0, 24.34], [-10.54, 3.74, 24.49], [-5.33, 1.89, 24.38], [-3.76, 0.0, 25.5], [-3.8, 3.84, 25.64], [-9.02, 0.02, 7.37], [-9.05, 3.77, 7.41], [-5.52, 5.68, 8.21], [-8.08, 5.68, 8.33], [-8.08, 1.9, 8.35], [-5.19, 7.53, 8.46], [-5.2, 3.81, 8.48], [-5.45, 1.88, 8.38], [-6.77, 3.82, 9.56], [-9.44, 7.45, 9.88], [-6.72, 7.52, 9.64], [-9.49, 3.87, 9.95], [-8.03, 1.89, 10.95], [-5.36, 1.88, 11.08], [-5.4, 5.69, 11.1], [-8.01, 3.77, 11.08], [-8.01, 0.01, 11.08], [-7.97, 5.67, 11.2], [-9.35, 0.09, 12.43], [-6.59, 3.67, 12.32], [-9.24, 3.69, 12.54], [-6.68, 0.1, 12.42], [-5.35, 5.67, 13.6], [-8.02, 5.67, 13.75], [-8.01, 1.89, 13.75], [-5.36, 7.56, 13.75], [-5.35, 3.78, 13.75], [-5.34, 1.89, 13.91], [-6.76, 3.89, 15.02], [-9.29, 7.45, 15.02], [-6.62, 7.45, 15.17], [-9.43, 3.89, 15.17], [-8.01, 1.89, 16.28], [-5.34, 1.89, 16.43], [-5.35, 5.67, 16.43], [-8.02, 3.78, 16.43], [-8.03, 7.56, 16.43], [-8.02, 5.67, 16.58], [-9.42, 0.11, 17.69], [-6.61, 3.67, 17.69], [-9.28, 3.67, 17.84], [-6.75, 0.11, 17.84], [-5.35, 5.67, 18.95], [-8.02, 5.67, 19.1], [-8.01, 1.89, 19.1], [-5.36, 7.56, 19.1], [-5.35, 3.78, 19.1], [-5.34, 1.89, 19.25], [-6.75, 3.89, 20.38], [-9.25, 7.46, 20.33], [-6.6, 7.44, 20.54], [-9.42, 3.87, 20.53], [-7.99, 1.89, 21.64], [-5.39, 1.9, 21.77], [-5.39, 5.65, 21.77], [-8.02, 3.79, 21.82], [-8.04, 7.55, 21.8], [-8.08, 5.67, 21.96], [-9.53, 0.13, 22.92], [-6.64, 3.72, 23.05], [-9.29, 3.62, 23.21], [-6.82, 0.06, 23.24], [-5.31, 5.67, 24.22], [-7.97, 5.68, 24.75], [-7.89, 1.86, 24.63], [-10.53, 0.05, 24.41], [-5.32, 3.77, 24.37], [-0.26, 1.9, 24.7], [-9.1, 0.02, 25.49], [-9.33, 3.8, 25.9], [-6.91, 6.5, 46.29], [-6.43, 1.97, 46.37], [-5.17, 3.69, 45.97], [-5.47, 0.3, 45.83], [-4.01, 1.79, 45.56], [-4.1, 6.41, 45.63], [-8.51, 2.28, 43.92], [-7.82, 6.09, 44.43], [-2.84, 2.06, 43.94], [-2.92, 6.02, 44.05], [-6.37, 4.15, 44.28], [-9.27, 0.27, 43.92], [-1.94, 0.27, 44.02], [-3.27, 4.03, 44.43], [-6.31, 0.1, 43.99], [-10.12, 3.64, 44.15], [-4.23, 1.8, 42.51], [-1.6, 2.54, 42.44], [-1.4, 5.57, 42.75], [-4.13, 6.26, 42.45], [-10.72, 7.46, 42.24], [-5.72, 3.92, 42.02], [-5.53, 0.22, 42.13], [-0.16, 3.99, 42.28], [-6.81, 6.18, 41.79], [-9.6, 5.55, 41.77], [-9.42, 2.51, 41.87], [-6.79, 1.82, 41.79], [-3.1, 6.03, 40.34], [-2.61, 2.25, 40.42], [-8.18, 5.88, 40.28], [-8.18, 2.1, 40.28], [-1.53, 0.15, 40.25], [-4.17, 3.92, 40.26], [-7.34, 4.0, 40.38], [-9.0, 0.22, 40.39], [-1.0, 3.9, 40.31], [-4.67, 0.11, 40.3], [-9.55, 5.55, 38.78], [-6.91, 6.3, 38.72], [-6.79, 1.78, 38.79], [-9.44, 2.51, 38.71], [-5.37, 3.76, 38.28], [-0.37, 7.6, 38.28], [-0.17, 3.99, 38.43], [-5.49, 0.22, 38.41], [-1.52, 2.47, 38.06], [-4.24, 1.8, 38.0], [-4.14, 6.28, 38.09], [-1.43, 5.58, 38.01], [-8.43, 2.25, 36.57], [-7.96, 6.03, 36.65], [-2.83, 2.11, 36.51], [-2.85, 5.88, 36.52], [-6.88, 3.93, 36.49], [-9.5, 0.14, 36.49], [-1.99, 0.22, 36.61], [-3.67, 3.99, 36.63], [-6.33, 0.12, 36.54], [-10.02, 3.89, 36.53], [-4.2, 1.77, 35.01], [-1.56, 2.52, 34.95], [-1.46, 5.56, 35.02], [-4.11, 6.29, 34.95], [-10.72, 7.54, 34.52], [-5.7, 3.82, 34.51], [-5.5, 0.22, 34.66], [-0.17, 4.0, 34.64], [-6.87, 6.25, 34.29], [-9.59, 5.58, 34.23], [-9.47, 2.5, 34.32], [-6.76, 1.8, 34.24], [-3.09, 6.07, 32.8], [-2.61, 2.28, 32.93], [-8.17, 5.89, 32.75], [-8.21, 2.08, 32.77], [-1.71, 0.27, 32.91], [-4.48, 3.95, 32.59], [-7.33, 3.99, 32.72], [-9.01, 0.2, 32.81], [-0.95, 3.88, 32.76], [-4.71, 0.08, 32.76], [-9.35, 5.48, 31.12], [-6.94, 6.36, 31.13], [-6.73, 1.74, 31.37], [-9.56, 2.43, 31.32], [-5.8, 3.63, 30.88], [-10.68, 0.44, 30.78], [-10.77, 4.01, 30.85], [-5.45, 0.2, 30.84], [-1.42, 2.35, 30.65], [-4.27, 1.85, 30.5], [-4.05, 6.29, 30.63], [-1.38, 5.57, 30.67], [-8.95, 2.83, 27.91], [-8.09, 6.23, 29.19], [-2.75, 2.01, 29.2], [-2.68, 5.88, 29.23], [-7.41, 3.91, 28.87], [-9.29, 0.46, 29.23], [-1.88, 0.21, 28.99], [-2.91, 3.93, 28.74], [-6.11, 7.57, 28.88], [-10.39, 3.97, 28.87], [-4.02, 1.79, 27.62], [-3.95, 6.0, 27.68], [-4.99, 3.9, 27.37], [-4.94, 0.08, 27.19], [-6.52, 3.82, 25.79], [-6.43, 7.48, 25.91]], "largest_force_eV_per_A": 0.064}, "notes_on_the_results": {"warnings": ["LaAlO₃'s bare levels, and so the dipole, are those of its partly filled plane, and may be far from a real surface's. So may the line-up, where the crystals hardly bond.", "The slab of Bi₂Sn₂O₇ carries a field, by which its levels are put 0.35 eV lower at the interface than in its middle. The values are less sure for that.", "Bi₂Sn₂O₇'s bare levels, and so the dipole, are those of its partly filled plane, and may be far from a real surface's. So may the line-up, where the crystals hardly bond.", "The joined cell has rearranged, moving an atom of O in Bi₂Sn₂O₇ by 2.6 Å, and another search could end elsewhere.", "The crystals have begun to react or mix, and the values include that. These atoms have lost at least half of their shortest bonds to their own crystal, and are bonded to the other: 1 O of Bi₂Sn₂O₇ (from Sn to Al) and 1 O of Bi₂Sn₂O₇ (from Bi to Al).", "In the joined cell, through much of the slab of Bi₂Sn₂O₇, some distances between neighbours have changed by about 0.4 Å beyond any strain, so it may no longer have the structure that is named.", "The comparison with measurements had no search of the whole zone, and took every spin–orbit shift from r²SCAN, so it doesn't test how the edges of LaAlO₃ and Bi₂Sn₂O₇ are found here."]}, "run_times": ["structure search with the learned potential PET-MAD and D3 (250 atoms): 1,089 s on 16 vCPUs (AMD EPYC).", "r²SCAN+rVV10 potentials and edges of a bulk crystal in our DFT code, 2 runs (10 to 22 atoms): 9 to 18 s each on 16 vCPUs (AMD EPYC, Intel Xeon).", "HSE06 band edges of a bulk crystal in our DFT code (10 atoms): 6 s on 16 vCPUs (AMD EPYC).", "HSE06 band edges of a bulk crystal in our DFT code (22 atoms): 12 s on 60 vCPUs (AMD EPYC).", "r²SCAN+rVV10 relaxation of a slab in our DFT code, 8 runs (110 to 250 atoms): 78 to 3,712 s each on 16 vCPUs (AMD EPYC, Intel Xeon).", "r²SCAN+rVV10 single point of a slab in our DFT code, 7 runs (110 to 250 atoms): 60 to 1,011 s each on 16 vCPUs (AMD EPYC, Intel Xeon).", "HSE06 band edges of LaAlO₃, at listed points and over the zone, in our DFT code (10 atoms): 15 s on 16 vCPUs (AMD EPYC).", "HSE06 band edges of Bi₂Sn₂O₇, at listed points and over the zone, in our DFT code (22 atoms): 24 s on 16 vCPUs (AMD EPYC).", "HSE06 band edges of Bi₂Sn₂O₇ over the zone, without and with spin–orbit coupling, each started from r²SCAN, in our DFT code (22 atoms): 488 s on 16 vCPUs (Intel Xeon)."]}